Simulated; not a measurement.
{"series": "On Fe(110) with an adatom, one Fe atom takes 2 of an anionic ligand", "what_changes": "the ligand", "about": "These values are gathered from the members' own records, and the series may have further members that aren't given here. A pair of members is compared in the methods that have both. The methods disagree on it if two put it in opposite orders, each by more than any stated margin, and it's otherwise too close to tell if one is within that margin. Signs are counted likewise. A percentage is null where the mean size is within the margin. Agreement between methods doesn't show that they're right.", "quantities": [{"quantity": "the energy to take up the last ligand from its acid, in eV", "methods_and_checks": ["A model of a step in thermal atomic layer etching. Materials and reagents are varied systematically, so this pair needn't be a known or workable etch. Each value is the energy of its equation's right side less the left, so a large positive one is a very unfavourable step. What isn't in square brackets is a gas. Each gas is the one written molecule, though some would condense or form dimers, as those of Al and Ga do strongly. Plane-wave PAW DFT, with no zero-point terms. Learned potentials proposed the structures, r²SCAN+rVV10 converged them, and any other method is a single point on those. RPBE has no dispersion term, so can put a state that dispersion binds, as it does a large adsorbed molecule, far too high. This sort of step hasn't been checked against measurements on surfaces."], "members": [{"member": "CH₃COO", "note": "[Fe with 1 CH₃COO] + CH₃COOH → [Fe with 2 CH₃COO] + 0.5 H₂. By a learned potential, the surface with 2 CH₃COO on its Fe atom is metastable by about 0.6 eV. Its own record lists a doubt.", "r²SCAN+rVV10": -2.11, "rev-vdW-DF2": -1.66, "RPBE": -0.79}, {"member": "hfac", "note": "[Fe with 1 hfac] + Hhfac → [Fe with 2 hfac] + 0.5 H₂. A ligand's carbon atoms bond to the terrace. The surface has reduced one hfac or more, by their Bader charges. hfac is hexafluoroacetylacetonate. Its own record lists a doubt.", "r²SCAN+rVV10": -3.38, "rev-vdW-DF2": -3.05, "RPBE": -0.79}], "agreement": {"margin": 0.03, "rev-vdW-DF2 against r²SCAN+rVV10": {"on_each_member's_sign": {"agree": 2, "disagree": 0}, "on_each_pair's_order": {"agree": 1, "disagree": 0}, "mean_difference": 0.39, "mean_absolute_difference_as_percent_of_the_mean_size": 14.2, "mean_absolute_difference_in_changes_between_members_as_percent_of_their_mean_size": 9.4}, "RPBE against r²SCAN+rVV10": {"on_each_member's_sign": {"agree": 2, "disagree": 0}, "on_each_pair's_order": {"agree": 0, "disagree": 0, "too_close_to_tell": 1}, "mean_difference": 1.95, "mean_absolute_difference_as_percent_of_the_mean_size": 71.2, "mean_absolute_difference_in_changes_between_members_as_percent_of_their_mean_size": 100.0}}}, {"quantity": "the energy for the atom to leave with its ligands, in eV", "methods_and_checks": ["A model of a step in thermal atomic layer etching. Materials and reagents are varied systematically, so this pair needn't be a known or workable etch. Each value is the energy of its equation's right side less the left, so a large positive one is a very unfavourable step. What isn't in square brackets is a gas. Each gas is the one written molecule, though some would condense or form dimers, as those of Al and Ga do strongly. Plane-wave PAW DFT, with no zero-point terms. Learned potentials proposed the structures, r²SCAN+rVV10 converged them, and any other method is a single point on those. RPBE has no dispersion term, so can put a state that dispersion binds, as it does a large adsorbed molecule, far too high. This sort of step hasn't been checked against measurements on surfaces."], "members": [{"member": "hfac", "note": "[Fe with 2 hfac] → [flat surface] + Fe(hfac)₂. A ligand's carbon atoms bond to the terrace. The surface has reduced one hfac or more, by their Bader charges. Its own record lists a doubt.", "r²SCAN+rVV10": 5.49, "rev-vdW-DF2": 4.93, "RPBE": 0.58}]}, {"quantity": "the energy of the whole removal from this site, in eV", "methods_and_checks": ["A model of a step in thermal atomic layer etching. Materials and reagents are varied systematically, so this pair needn't be a known or workable etch. Each value is the energy of its equation's right side less the left, so a large positive one is a very unfavourable step. What isn't in square brackets is a gas. Each gas is the one written molecule, though some would condense or form dimers, as those of Al and Ga do strongly. Plane-wave PAW DFT, with no zero-point terms. Learned potentials proposed the structures, r²SCAN+rVV10 converged them, and any other method is a single point on those. RPBE has no dispersion term, so can put a state that dispersion binds, as it does a large adsorbed molecule, far too high. This sort of step hasn't been checked against measurements on surfaces."], "members": [{"member": "hfac", "note": "[surface] + 2 Hhfac → [flat surface] + Fe(hfac)₂ + H₂. Its own record lists a doubt.", "r²SCAN+rVV10": -0.95, "rev-vdW-DF2": -0.62, "RPBE": -0.63}]}, {"quantity": "the energy of the whole removal from the bulk crystal, in eV", "methods_and_checks": ["A model of a step in thermal atomic layer etching. Materials and reagents are varied systematically, so this pair needn't be a known or workable etch. Each value is the energy of its equation's right side less the left, so a large positive one is a very unfavourable step. What isn't in square brackets is a gas. Each gas is the one written molecule, though some would condense or form dimers, as those of Al and Ga do strongly. Plane-wave PAW DFT, with no zero-point terms. Learned potentials proposed the structures, r²SCAN+rVV10 converged them, and any other method is a single point on those. RPBE has no dispersion term, so can put a state that dispersion binds, as it does a large adsorbed molecule, far too high. This sort of step hasn't been checked against measurements on surfaces."], "members": [{"member": "hfac", "note": "[Fe's share of the crystal] + 2 Hhfac → Fe(hfac)₂ + H₂. Its own record lists a doubt.", "r²SCAN+rVV10": -0.36, "rev-vdW-DF2": 0.22, "RPBE": 0.05}]}]}